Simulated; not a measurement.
{"formula": "Fr2AuAs", "space_group": "Cmcm", "property": "effective masses", "method": {"name": "r²SCAN+rVV10 without spin–orbit coupling or phonons, as the bare bands' conductivity masses, averaged over each edge's carriers at 300 K", "program": "The DFT code and BoltzTraP2 26.3.1", "known_error": "In our tests against HSE06 with spin–orbit coupling, r²SCAN's mean masses were 8% off for the electrons of 12 semiconductors and 13% off for the holes of nine, which were mostly too light."}, "notes": ["A carrier's mass is the harmonic mean over directions.", "The distance to the next band is the least at one k-point, among the states within 0.1 eV of the edge.", "Spin–orbit coupling on its heavy atoms can change the masses markedly.", "Coordinates of k are in the reciprocal axes of the conventional cell.", "The remaining notes are on the crystal's structure and ground state.", "Nearly all the compounds of Fr from which the hull is built are copies of like elements' compounds, so a missing competing phase is likelier than usual."], "caution": "Some of these results are doubtful; see the notes after them.", "structure": {"cell": {"a": 11.302, "b": 7.791, "c": 6.789}, "sites": [["Fr", "8g", 0.171, 0.342, 0.25], ["Au", "4a", 0, 0, 0], ["As", "4c", 0, 0.7648, 0.25]], "relaxed_in": "r²SCAN+rVV10", "starting_structure": "a guess, made by putting other elements into another crystal's structure, with its cell estimated from like compounds, by learned potentials and a fit to DFT's volumes"}, "values": {"electron_mass_mₑ": 0.38, "electron_masses_by_direction_mₑ": {"along b": 0.29, "along a": 0.45, "along c": 0.47}, "electron_density_of_states_mass_mₑ": 0.65, "effective_density_of_conduction_states_at_300_K_per_cm3": 1.3e+19, "conduction_bottom_at": "zone-boundary point k = (0.5, 0.5, 0)", "distance_to_the_next_conduction_band_eV": 0.05, "hole_mass_mₑ": 0.89, "hole_masses_by_direction_mₑ": {"along a": 0.5, "along c": 1.0, "along b": 2.3}, "hole_density_of_states_mass_mₑ": 0.93, "effective_density_of_valence_states_at_300_K_per_cm3": 2.3e+19, "valence_top_at": "Γ", "distance_to_the_next_valence_band_eV": 0.98}, "ground_state": {"method": "r²SCAN+rVV10", "program": "dft", "energy_above_hull_meV_per_atom": 0, "magnetic_order": "none"}, "notes_on_the_results": {"notes": ["HSE06 puts the conduction bottom near k = (0, 0.05, 0), so the electrons' masses may differ from these.", "HSE06 puts the valence top near k = (0, 0.05, 0), so the holes' masses may differ from these.", "The remaining notes are on the crystal's structure and ground state.", "At its size, the gap in r²SCAN+rVV10 is typically 20 to 40% too narrow, by our tests, and can be under half the real one."]}, "run_times": {"this_property": ["r²SCAN+rVV10 single point with band energies (8 atoms, 36 k-points, bands at 39 k-points): 37 s on 4 vCPUs (Intel Xeon).", "r²SCAN+rVV10 single point with band energies, 5 runs (8 atoms, 36 k-points): from 23 s (bands at 228 k-points) to 53 s (bands at 320 k-points) on 16 vCPUs (Intel Xeon), summing to 3.2 min.", "BoltzTraP2, band interpolation and Boltzmann transport (8 atoms, 4 bands, 736 irreducible k-points): 15 s on 4 vCPUs (Intel Xeon).", "Together these used 55 vCPU-minutes."]}}